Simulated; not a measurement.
{"property": "wetting of a surface by a metal: the energies of its first pseudomorphic layers", "metal": "Fe", "substrate": "monolayer h-BN", "series": ["Whole layers on monolayer h-BN, by the metal", "Whole layers of Fe, by the substrate"], "slab": "It's one free-standing layer. Its cell has 2 atoms.", "method": "Plane-wave PAW DFT, with a dipole correction, a 19×19 k-mesh and 0.15 eV of Gaussian smearing, from which the energies are extrapolated to none. r²SCAN+rVV10 (cutoff 510 eV) chose the structures. PBEsol (510 eV) and rev-vdW-DF2 (510 eV) relaxed those again wherever they give a value, with no wider search. Each of these has its own lattice constant. In the DFT code each final energy had a search for lower electronic states with collinear spins, which doesn't try every magnetic order. There is no spin–orbit, zero-point or thermal term, and no vibrations were calculated. The free atom is in each method's lowest state, which needn't be the real atom's.", "search": "Each layer has one atom in the face's smallest cell. It was relaxed from several symmetric places on each of the lowest stacks so far. Each method then relaxed the best again from a shifted start with no symmetry, while the other places may be saddles. Structures in which the metal tears the sheet weren't searched for, and can lie lower. The face's smallest cell allows nothing with a longer period, such as a slightly denser or looser layer, a dislocation, a ripple, or an alloy or antiferromagnetic order within a layer, any of which could lie lower. The clean face is unreconstructed too, which favours wetting where the real one reconstructs.", "definitions": "A layer's energy is the best stack's with it less the best without it, for each atom, over the unstrained bulk metal. If the first is negative, a whole layer is lower than large islands on this bare surface, so the metal wets it in equilibrium. If it's positive, this pseudomorphic layer alone doesn't wet.", "known_errors": "This method missed our own mark against measurements. In r²SCAN+rVV10 the first layer's sign gave the observed growth in 29 of 35 pairs, and wrongly said 'wets' in 1 and 'does not wet' in 5, while guessing that metals alone are wetted gets 29. Most of the latter misses are cobalt's. Real growth needn't be in equilibrium, and no nitride or carbide was among those pairs. On twelve of their own faces, metals' layers, which should be zero, were within 0.04 eV of it (about 1% of their cohesive energies). The smallest cell can hold a layer that isn't stable. ", "layers'_energies_over_the_bulk_metal_eV": {"layer 1": {"r²SCAN+rVV10": 1.66, "PBEsol": 1.63, "rev-vdW-DF2": 1.58}, "layer 2": {"r²SCAN+rVV10": 0.02, "PBEsol": -0.01, "rev-vdW-DF2": 0.03}, "layer 3": {"r²SCAN+rVV10": 0.09, "PBEsol": 0.12, "rev-vdW-DF2": 0.14}}, "agreement_on_the_sign": {"layer 1": "all 3 methods agree", "layer 2": "too close to tell, as a value is within 0.04 eV of zero", "layer 3": "all 3 methods agree"}, "first_layer's_change_of_the_surface_energy_J_per_m2": {"r²SCAN+rVV10": 4.92, "PBEsol": 4.81, "rev-vdW-DF2": 4.65}, "first_layer's_binding_against_free_atoms_eV": {"r²SCAN+rVV10": 3.22, "PBEsol": 4.03, "rev-vdW-DF2": 3.45}, "free_atom's_unpaired_electrons": {"r²SCAN+rVV10": 4.0, "PBEsol": 4.0, "rev-vdW-DF2": 4.0}, "bulk_metal_cohesive_energy_eV": {"r²SCAN+rVV10": 4.88, "PBEsol": 5.66, "rev-vdW-DF2": 5.03}, "in_r²SCAN+rVV10": {"surface_cell_ang": [[2.5, 0.0], [1.25, 2.165]], "bulk_metal": "bcc, with a = 2.855 Å", "principal_strains_of_the_layers_percent": {"against its own bcc (110)": [7.2, -12.4], "against fcc (111) at the same volume per atom": [-1.7, -1.7]}, "clean_slab": {"highest_filled_and_lowest_empty_level_on_the_mesh_from_the_vacuum_eV": [-6.09, -0.84]}, "with 1 layer": {"neighbours_beneath_from_the_first_layer_up": ["1 N at 2.40 Å and 3 B at 2.74 Å, and straight above N at a depth of 2.40 Å"], "top_layer's_other_places_over_this_one_eV": {"1 B at 3.65 Å, 2 N at 3.76 Å, 2 B at 3.94 Å, 1 N at 4.04 Å and 1 N at 4.26 Å": 0.02}, "bader_charges_from_the_first_layer_up_e": [0.08], "Hirshfeld_moments_from_the_first_layer_up_muB": [2.98], "top_layer's_d_band_centre_within_-10_to_8_eV_of_the_Fermi_level_eV": -1.16, "work_function_eV": 4.91, "atoms_ang": ["B 0.000 0.000 1.896", "N 1.250 0.722 1.824", "Fe 1.250 0.722 4.220"]}, "with 2 layers": {"neighbours_beneath_from_the_first_layer_up": ["1 N at 2.17 Å, 1 B at 2.51 Å and 2 B at 2.52 Å, and straight above N at a depth of 2.17 Å", "2 Fe at 2.44 Å"], "bader_charges_from_the_first_layer_up_e": [0.15, -0.01], "Hirshfeld_moments_from_the_first_layer_up_muB": [2.64, 2.85], "top_layer's_d_band_centre_within_-10_to_8_eV_of_the_Fermi_level_eV": -1.11, "work_function_eV": 5.2, "atoms_ang": ["B -0.157 0.091 2.020", "N 1.093 0.812 1.909", "Fe 1.099 0.809 4.080", "Fe 4.214 1.896 6.172"]}, "with 3 layers": {"neighbours_beneath_from_the_first_layer_up": ["1 N at 2.18 Å and 3 B at 2.52 Å, and straight above N at a depth of 2.18 Å", "2 Fe at 2.47 Å", "2 Fe at 2.45 Å, and straight above Fe at a depth of 4.24 Å"], "bader_charges_from_the_first_layer_up_e": [0.13, 0.03, -0.02], "Hirshfeld_moments_from_the_first_layer_up_muB": [2.66, 2.72, 2.84], "top_layer's_d_band_centre_within_-10_to_8_eV_of_the_Fermi_level_eV": -1.06, "work_function_eV": 5.28, "atoms_ang": ["B -0.036 0.021 1.979", "N 1.215 0.742 1.869", "Fe 1.220 0.739 4.049", "Fe 4.347 1.819 6.182", "Fe 4.967 2.905 8.293"]}}, "run_times": ["r²SCAN+rVV10 scan of a sheet's lattice constant in the DFT code (2 atoms): 7 s on 8 vCPUs (AMD EPYC).", "r²SCAN+rVV10 relaxation of a clean slab (2 atoms): 11 s on 16 vCPUs (AMD EPYC).", "r²SCAN+rVV10 relaxation of whole layers, with the search for lower states, in the DFT code, 22 runs (3 to 5 atoms): 53 to 233 s each on 8 vCPUs (AMD EPYC, Intel Xeon).", "r²SCAN+rVV10 relaxation of whole layers from a shifted start, with no symmetry, in the DFT code, 3 runs (3 to 5 atoms): 28 to 44 s each on 8 vCPUs (AMD EPYC).", "PBEsol scan of a sheet's lattice constant in the DFT code (2 atoms): 7 s on 8 vCPUs (AMD EPYC).", "PBEsol relaxation of a clean slab (2 atoms): 3 s on 16 vCPUs (AMD EPYC).", "PBEsol relaxation of whole layers, with the search for lower states, in the DFT code, 3 runs (3 to 5 atoms): 43 to 87 s each on 8 vCPUs (AMD EPYC).", "PBEsol relaxation of whole layers from a shifted start, with no symmetry, in the DFT code, 3 runs (3 to 5 atoms): 22 to 39 s each on 8 vCPUs (AMD EPYC).", "rev-vdW-DF2 scan of a sheet's lattice constant in the DFT code (2 atoms): 8 s on 8 vCPUs (AMD EPYC).", "rev-vdW-DF2 relaxation of a clean slab (2 atoms): 3 s on 16 vCPUs (AMD EPYC).", "rev-vdW-DF2 relaxation of whole layers, with the search for lower states, in the DFT code, 3 runs (3 to 5 atoms): 52 to 76 s each on 8 vCPUs (AMD EPYC).", "rev-vdW-DF2 relaxation of whole layers from a shifted start, with no symmetry, in the DFT code, 3 runs (3 to 5 atoms): 31 to 45 s each on 8 vCPUs (AMD EPYC, Intel Xeon).", "r²SCAN+rVV10 single point of a clean slab, with the search for lower states, in the DFT code (2 atoms): 10 s on 16 vCPUs (AMD EPYC).", "r²SCAN+rVV10 states of a free atom in the DFT code (1 atoms): 74 s on 8 vCPUs (AMD EPYC).", "r²SCAN+rVV10 relaxation of a bulk metal in the DFT code (1 atoms): 10 s on 8 vCPUs (AMD EPYC).", "PBEsol single point of a clean slab, with the search for lower states, in the DFT code (2 atoms): 9 s on 16 vCPUs (AMD EPYC).", "PBEsol states of a free atom in the DFT code (1 atoms): 42 s on 8 vCPUs (AMD EPYC).", "PBEsol relaxation of a bulk metal in the DFT code (1 atoms): 9 s on 8 vCPUs (AMD EPYC).", "rev-vdW-DF2 single point of a clean slab, with the search for lower states, in the DFT code (2 atoms): 11 s on 16 vCPUs (AMD EPYC).", "rev-vdW-DF2 states of a free atom in the DFT code (1 atoms): 270 s on 8 vCPUs (AMD EPYC).", "rev-vdW-DF2 relaxation of a bulk metal in the DFT code (1 atoms): 11 s on 8 vCPUs (AMD EPYC)."]}